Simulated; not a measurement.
{"formula": "Sr3Mo2N6", "space_group": "Imm2", "property": "spontaneous polarisation and its reversal", "method": {"name": "r²SCAN, with a search for a non-polar structure from which the Berry phase could be followed, at 0 K", "program": "The DFT code, with our own scripts for that search", "known_error": "In our tests on eight crystals a second program repeated the reference's energy within about 4 meV per atom, but those references all had sound paths to their crystals, and lay less than 200 meV per atom above them."}, "notes": ["The reference was relaxed with its symmetry held, and is given with its own axes, origin and order of sites.", "The search went on to far references, which take a large shear, or a shift of over 1.2 Å for some atom or 0.56 Å as a root mean square.", "Of four far references that were found, DFT was given only the nearest two.", "References were sought only in the crystal's primitive cell. An antipolar order that needs a larger cell wasn't tried, and could lie far lower, even below the crystal.", "The remaining notes are on the crystal's structure and ground state.", "The gap in r²SCAN is typically 20 to 30% too narrow, by our tests."], "caution": "The crystal's structure or ground state is in some doubt; see the notes after the results.", "structure": {"cell": {"a": 3.575, "b": 20.623, "c": 4.77}, "sites": [["Sr", "2a", 0, 0, 0], ["Sr", "4d", 0, 0.1836, 0.0738], ["Mo", "4d", 0, 0.3939, 0.0537], ["N", "4d", 0, 0.0765, 0.439], ["N", "4d", 0, 0.3074, 0.9941], ["N", "4d", 0, 0.4054, 0.4257]], "relaxed_in": "r²SCAN", "starting_structure": "a guess, made by putting other elements into another crystal's structure, and relaxing or resizing it with learned potentials"}, "values": {"spontaneous_polarisation_μC_per_cm2": null, "switching_barrier_upper_bound_meV_per_atom": null, "polar_well_depth_upper_bound_meV_per_atom": 12.4, "ideal_switching_field_upper_bound_MV_per_cm": null, "reference_energy_above_the_crystal_meV_per_atom": 12.4, "reference_structure": {"space_group": "I4/mmm", "cell": {"a": 3.949, "c": 20.889}, "sites": [["Sr", "2a", 0, 0, 0], ["Sr", "4e", 0, 0, 0.1817], ["Mo", "4e", 0, 0, 0.3949], ["N", "4e", 0, 0, 0.309], ["N", "8g", 0, 0.5, 0.0862]]}}, "ground_state": {"method": "r²SCAN", "program": "dft", "energy_above_hull_meV_per_atom": 0, "magnetic_order": "none"}, "notes_on_the_results": {"notes": ["No polarisation or barrier is given. The reference is a non-polar structure halfway to the reversed crystal, but it has no gap, or one under 0.15 eV, in r²SCAN (whose gaps are usually too narrow). Each atom is taken straight to a nearby place of its kind in the reversed copy, so routes on which a group turns far, and most on which layers slide, aren't tried.", "A far one, in space group P2/m, lies 599 meV per atom above the crystal. It gives no polarisation, since it has no gap, or one under 0.15 eV, in r²SCAN (whose gaps are usually too narrow).", "The remaining notes are on the crystal's structure and ground state.", "The crystal's relaxation moved far from the starting structure.", "The crystal's relaxation began in space group C2 with 11 atoms in the primitive cell, and ended within 0.03 Å of the higher symmetry of space group Imm2."]}, "run_times": {"this_property": ["r²SCAN relaxation, 2 runs (11 atoms): 13 s (64 k-points, 8 steps) and 25 s (60 k-points, 13 steps) on 4 vCPUs (AMD EPYC).", "r²SCAN relaxation, 6 runs (11 atoms): from 13 s (60 k-points, 16 steps) to 20 s (576 k-points, 5 steps) on 16 vCPUs, summing to 92 s.", "The learned potential PET-OMat, screening of polarisation-switching paths (11 atoms, 4 paths): 31 s on 4 vCPUs (AMD EPYC).", "r²SCAN single point (11 atoms, 520 k-points): 28 s on 4 vCPUs (AMD EPYC).", "r²SCAN single point (11 atoms, 576 k-points): 11 s on 16 vCPUs (AMD EPYC).", "Together these used 34 vCPU-minutes."]}}